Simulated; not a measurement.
{"formula": "Ca2AsAt", "space_group": "R-3m", "property": "orbital make-up of the electronic states", "method": {"name": "r²SCAN+rVV10, with Löwdin's projections of the states", "program": "our DFT code", "known_error": "In our tests on 61 crystals, our DFT code and VASP agreed within 0.05 eV on a centre and 1 point on a share nine times in ten, but another choice of orbitals often changes a share by 10 to 60% of itself, and typically moves a centre by 0.1 eV, or by 0.3 for an early metal's d and 0.7 for a metal's p."}, "notes": ["Our DFT code projects the states on free atoms' orbitals, made orthogonal by Löwdin's method, and our own script averages over energy, so counts and shares are approximate.", "A shell's centre is the mean energy of the middle 80% of its filled states, over all its element's atoms, and its marks are the means around their 10% and 90% points. Its count includes its share of the bonds, so a formally empty shell has one too.", "Energies are from the valence-band top, and states are counted down to −17 eV. A shell may have gaps between its marks, so its centre is a mean and needn't be a level. Weight in a distant band can pull a mark far out, and the centre too.", "The shares of the highest filled and the lowest empty state are means over any states that are degenerate with them. Those within 0.3 eV can differ, since a flatter band nearby can outweigh that state.", "The rest of the states lies in shells that aren't named, such as most elements' outer s, or in no orbital, as between the atoms. Most metals' empty p shells aren't projected on, so their neighbours' counts and shares take in part of that weight.", "The empty d shell of Ca is projected on for the shares, and not for the counts.", "The d shell of Ca is wide enough to take in part of the neighbours' states, so its weight in the filled states can be too high.", "These states are calculated without spin–orbit coupling, which would split At 6p.", "The remaining notes are on the crystal's structure and ground state.", "Nearly all the compounds of At from which the hull is built are copies of like elements' compounds, so a missing competing phase is likelier than usual.", "Spin–orbit coupling, left out unless a result names it, is strong in At. In our r²SCAN tests it raised four astatides' formation energies by 0.2 eV per At atom, lowered KAtF₄'s by as much, and narrowed the astatides' gaps by up to 0.9 eV.", "The gap in r²SCAN+rVV10 is typically 20 to 30% too narrow, by our tests.", "With spin–orbit coupling a gap in r²SCAN+rVV10 is usually too narrow, so it needn't be nearer the real one than the gap without."], "structure": {"cell": {"a": 4.397, "c": 22.649}, "sites": [["Ca", "6c", 0, 0, 0.2703], ["As", "3a", 0, 0, 0], ["At", "3b", 0, 0, 0.5]], "relaxed_in": "r²SCAN+rVV10", "starting_structure": "a guess, made by putting other elements into another crystal's structure, with its cell estimated from like compounds, by learned potentials and a fit to DFT's volumes"}, "values": {"filled_shells": {"As 4s": {"electrons_per_atom": 1.8, "centre_eV": -8.98, "lower_mark_eV": -9.2, "upper_mark_eV": -8.7}, "As 4p": {"electrons_per_atom": 5.0, "centre_eV": -0.79, "lower_mark_eV": -1.7, "upper_mark_eV": -0.3}, "At 6p": {"electrons_per_atom": 5.7, "centre_eV": -3.24, "lower_mark_eV": null, "upper_mark_eV": -2.1}}, "shares_within_0.3_eV_of_the_valence_band_top_percent": {"As 4p": 70, "Ca 3d": 27, "At 6p": 2, "the rest": 1}, "shares_within_0.3_eV_of_the_conduction_band_bottom_percent": {"Ca 3d": 89, "As 4p": 1, "At 6p": 1, "the rest": 10}, "shares_of_the_highest_filled_state_percent": {"As 4p": 68, "Ca 3d": 24, "At 6p": 8, "the rest": 1}, "shares_of_the_lowest_empty_state_percent": {"Ca 3d": 90, "the rest": 10}}, "ground_state": {"method": "r²SCAN+rVV10", "program": "our DFT code", "energy_above_hull_meV_per_atom": 0, "magnetic_order": "none"}, "notes_on_the_results": {"notes": ["Part of At 6p lies far down, among the s bands, which pull its lower mark down to −4.1 eV, so that isn't given as a value."]}, "run_times": {"this_property": ["Our DFT code, r²SCAN+rVV10 single point with density of states, 2 runs (4 atoms, 7×7×7 k-mesh, 15×15×15 k-mesh for the density of states): 17 to 20 s each on 16 vCPUs (Intel Xeon).", "Of these, the runs added for the analysis of the shells (methods run: r²SCAN+rVV10) used 5.3 vCPU-minutes.", "Of these, the runs added for the analysis of the band edges (methods run: r²SCAN+rVV10) used 4.5 vCPU-minutes.", "A calculation may also rest on runs that weren't added for it."]}}